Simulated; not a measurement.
{"formula": "Sc6SiTe2", "space_group": "Pnma", "property": "magnetic ground state among collinear orders", "method": {"name": "r²SCAN", "program": "dft", "known_error": "On metals with no moment on V to Ni or in an f shell in our tests, it told rightly whether a magnet has a net moment or is an antiferromagnet in 4 of 7, gave moments to 7 of 18 that have no magnetic order, and made weak magnets' moments several times too large. Its competing phases and elements may have used any of our builds. Put on one zero, their energies agreed within 0.13 meV per atom in nine of ten, but about one magnetic run in fifty ended in another state."}, "notes": ["The moments are spins alone, and a site's is that within a sphere whose radius is about 0.4 of its atom's shortest bond.", "A label such as Sc1 counts that element's sites, in the structure's order.", "The values with spin–orbit coupling rest on a further run, with no atom moved and the spins started along c. All the others leave it out."], "caution": "Some of these results are doubtful; see the notes after them.", "structure": {"cell": {"a": 19.479, "b": 3.982, "c": 10.604}, "sites": [["Sc", "4c", 0.0043, 0.25, 0.1087], ["Sc", "4c", 0.1065, 0.25, 0.8282], ["Sc", "4c", 0.1535, 0.25, 0.5399], ["Sc", "4c", 0.2749, 0.25, 0.2491], ["Sc", "4c", 0.3621, 0.25, 0.5696], ["Sc", "4c", 0.4774, 0.25, 0.881], ["Si", "4c", 0.4232, 0.25, 0.1471], ["Te", "4c", 0.1238, 0.25, 0.2751], ["Te", "4c", 0.2377, 0.25, 0.966]], "relaxed_in": "r²SCAN", "starting_structure": "a guess, made by putting other elements into another crystal's structure, and relaxing or resizing it with learned potentials"}, "values": {"magnetic_order": "antiferromagnetic", "kind_of_order_is_decided_in_this_method": false, "net_moment_μB_per_formula_unit": 0.0, "site_moments_μB": {"Sc1": [0.07, -0.07], "Sc4": [0.18, -0.18], "Sc5": [0.06, -0.06], "Sc6": [0.09, -0.09]}, "with_spin_orbit": {"sizes_of_spin_moments_μB": {"Sc": {"from": 0.0, "to": 0.18}}}, "without_it_on_the_same_k_points": {"sizes_of_spin_moments_μB": {"Sc": {"from": 0.0, "to": 0.18}}}, "list_of_orders": [{"order": "the ground state's order (spins opposed in half of the Sc6–Sc6 pairs at 3.33 Å, half of the Sc4–Sc6 pairs at 5.49 Å and half of the Sc4–Sc4 pairs at 5.75 Å)", "energy_meV_per_magnetic_atom": -1.7}, {"order": "another order", "energy_meV_per_magnetic_atom": -0.7}, {"order": "parallel spins (0.1 μB on Sc)", "energy_meV_per_magnetic_atom": 0}]}, "ground_state": {"method": "r²SCAN", "program": "dft", "energy_above_hull_meV_per_atom": 0}, "notes_on_the_results": {"notes": ["By their coarse meshes of k-points, the list's energies can be several meV off.", "The magnetic order is undecided, since the lowest states are too close to rank with confidence. One of them has a net moment of 0.3 μB per formula unit, and the values are for another. Spins are opposed in half of the Sc6–Sc6 pairs at 3.33 Å and in all of the Sc4–Sc4 pairs at 3.98 Å. The spins form (210) layers 1.5 to 2.2 Å apart, two up and two down. Only some starts reach its moments, and DFT often gives such a metal moments that the real one lacks, so this one's may not be real.", "This is the lowest state found from 13 collinear starts. The list's distances and energies, per magnetic atom, are from rougher runs with fewer k-points, on the structure relaxed from parallel spins. With the two compared states relaxed and with the full k-points, this state lies 2.1 meV per magnetic atom below parallel spins. The list leaves out the state without moments, which lies at +1.2. The atoms that count as magnetic here are 1/3 of the Sc."]}}